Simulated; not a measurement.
{"property": "nucleation of a metal on a surface: a small cluster, flat against heaped", "metal": "Nb", "atoms": 3, "substrate": "TiN(111), with a full layer of NH in the places of the next N", "series": ["Nb clusters on TiN(111), with a full layer of NH in the places of the next N, by the number of atoms", "Clusters of 3 atoms on TiN(111), with a full layer of NH in the places of the next N, by the metal", "Clusters of 3 Nb atoms, by the substrate"], "slab": "The slab was cut from the bulk crystal, with 7 atomic layers, of which 4 are Ti. The lowest 3 are held at the bulk's places. A held layer of O covers its back. Its cell has 120 atoms. The full, ordered layer is an idealised ending.", "method": "Plane-wave PAW DFT, with a dipole correction, a 3×3 k-mesh and 0.15 eV of Gaussian smearing, from which the energies are extrapolated to none. r²SCAN+rVV10 (cutoff 570 eV) chose the structures. RPBE (510 eV) and PBEsol (510 eV) relaxed those again wherever they give a value, with no wider search. All are on r²SCAN+rVV10's lattice. In the DFT code each final energy had a search for lower electronic states with collinear spins, which doesn't try every magnetic order. There is no spin–orbit, zero-point or thermal term, and no vibrations were calculated. The free atom is in each method's lowest state, which needn't be the real atom's.", "search": "The learned potentials PET-MAD-S v1.6.0 and PET-OMat-S v1.0.0 (with D3) and a third one relaxed 434 random, grown and altered starts, some of them as deep as the lone adatom, and any that split or came within 4.3 Å of its periodic image was dropped. r²SCAN+rVV10 at 450 eV on a 2×2 k-mesh shifted off Γ began to relax 25 of their low structures, and went on with 10, of which 4 had the full settings. A potential also chose some of the relaxations' steps, but every structure here ends on DFT's own forces (at most 0.06 eV/Å, or 0.08 in the other relaxed methods).", "definitions": "A cluster is heaped if an atom sits on top of others, or stands over 1.2 Å above one and clearly further from the slab, so an upright one counts. Any other is called flat, and can be tilted, puckered or even three-dimensional. Either may be a saddle. One under which a bond of the slab has parted counts apart, as reacted. Reactions, alloying and defects weren't searched for. But for their difference, the energies are of the lower of flat and heaped, and a positive binding is a gain.", "known_errors": "This method missed our own marks against measurements. In r²SCAN+rVV10, dimers' binding on metals had a median error of 47% (0.09 eV; always guessing the measured median gives 34%), too strong in 6 of 14, with the right sign in 10 of 11 changes over 0.1 eV. Lone atoms' binding, nearly all on metals, had a median error of 26% (0.53 eV; always guessing the measured median gives 15%), too strong in 21 of 26, with the right sign in 48 of 62 changes over 0.1 eV. Whether the flat cluster of six is the lower gave the observed wetting in 50 of 59 pairs, and wrongly said 'wets' in 9 and 'does not wet' in 0, while guessing that metals alone are wetted gets 50. No nitride, silica or passivated face was among these. A search of twice the effort from another seed, on 25 random pairs of this sort, ended over 0.1 eV lower for 8 of 129 structures and as much higher for 1 (by at most 1.2 eV, or 11% of that one's binding against free atoms). It found 6 forms that the first hadn't, and missed 3. With a denser mesh (and a metal one layer thicker) or a wider sheet, the binding per atom of 12 clusters of four against free atoms moved by at most 0.09 eV (2%). Heaped less flat moved by at most 0.11 eV (10% of its mean size), but for one case whose new search missed the lowest heap, by 2.0 eV.", "doubts": ["Some of these results are doubtful; see the notes after them."], "energies_eV": {"heaped less flat, for the whole cluster (positive if flat is lower)": {"r²SCAN+rVV10": 1.33, "RPBE": 1.11, "PBEsol": 1.88}, "binding per atom, against lone adatoms": {"r²SCAN+rVV10": 0.39, "RPBE": 0.26, "PBEsol": 0.29}, "binding of the last atom, against a lone adatom": {"r²SCAN+rVV10": 0.66, "RPBE": 0.49, "PBEsol": 0.56}, "energy per atom over the bulk metal": {"r²SCAN+rVV10": 1.96, "RPBE": 1.9, "PBEsol": 1.66}, "binding per atom, against free atoms": {"r²SCAN+rVV10": 4.8, "RPBE": 4.48, "PBEsol": 6.04}}, "agreement_on_the_sign": {"heaped less flat, for the whole cluster (positive if flat is lower)": "all 3 methods agree", "binding per atom, against lone adatoms": "all 3 methods agree"}, "reacted_over_the_lowest_intact_in_r²SCAN+rVV10_eV": -5.14, "structures_in_r²SCAN+rVV10": {"surface_cell_ang": [[10.35, 0.0], [-5.17, 8.96]], "flat": {"shape": "planar", "raised_atoms": 0, "distances_between_neighbours_ang": [2.79, 2.8, 2.8], "each_atom's_nearest_in_the_slab_ang": ["N 2.06, N 2.06, N 2.12", "N 2.06, N 2.06, N 2.12", "N 2.06, N 2.06, N 2.11"], "heights_over_the_clean_slab's_highest_atom_but_H_ang": [1.2, 1.2, 1.2], "largest_move_of_a_slab_atom_but_H_ang": 0.64, "bader_charge_e": 2.81, "atoms'_Hirshfeld_moments_muB": [0.0, 0.0, 0.0], "moment_of_the_cell_muB": 0.0, "work_function_eV": 3.33, "binding_within_the_cluster_lifted_off_and_frozen_eV": 5.21, "binding_of_that_frozen_cluster_to_the_slab_eV": 9.18, "distance_to_its_periodic_image_ang": 8.0, "atoms_from_its_middle_ang": ["Nb 0.81 -1.40 0.00", "Nb -1.61 0.00 0.00", "Nb 0.81 1.40 0.00"], "nearest_slab_atoms_ang": ["N 2.14 0.00 -0.71", "N -1.07 1.85 -0.71", "N -1.07 -1.86 -0.71", "N 1.72 2.98 -1.06", "N -3.44 0.00 -1.06", "N 1.72 -2.98 -1.06", "H 2.04 3.53 -0.25", "H -4.08 0.00 -0.25", "H 2.04 -3.53 -0.25", "H -1.47 -2.54 -0.03", "H -1.47 2.54 -0.03", "H 2.94 0.00 -0.03", "Ti -0.05 2.99 -2.23", "Ti 2.61 1.45 -2.23", "Ti -2.57 1.54 -2.23", "Ti 2.61 -1.45 -2.23", "Ti -2.57 -1.54 -2.23", "Ti -0.05 -2.99 -2.23", "Ti 0.00 0.00 -2.42"]}, "heaped": {"shape": "planar", "raised_atoms": 1, "distances_between_neighbours_ang": [2.61, 2.63, 2.63], "each_atom's_nearest_in_the_slab_ang": ["N 2.06, N 2.09, N 2.18", "N 2.06, N 2.09, N 2.18", "H 3.44"], "heights_over_the_clean_slab's_highest_atom_but_H_ang": [1.23, 1.23, 3.44], "largest_move_of_a_slab_atom_but_H_ang": 0.76, "bader_charge_e": 1.85, "atoms'_Hirshfeld_moments_muB": [0.0, 0.0, 2.5], "moment_of_the_cell_muB": 2.6, "work_function_eV": 3.01, "binding_within_the_cluster_lifted_off_and_frozen_eV": 6.12, "binding_of_that_frozen_cluster_to_the_slab_eV": 6.94, "distance_to_its_periodic_image_ang": 8.2, "atoms_from_its_middle_ang": ["Nb 0.19 1.30 -0.74", "Nb 0.19 -1.30 -0.74", "Nb -0.38 0.00 1.47"], "nearest_slab_atoms_ang": ["N -1.52 -1.53 -1.86", "N -1.52 1.53 -1.86", "N 1.66 0.00 -1.44", "N 1.10 -2.97 -1.81", "N 1.10 2.97 -1.81", "H -2.17 1.48 -1.06", "H -2.17 -1.48 -1.06", "H 1.34 -3.57 -1.02", "H 1.34 3.57 -1.02", "H 2.50 0.00 -0.85", "Ti -0.69 0.00 -3.10", "Ti 2.02 -1.47 -3.00", "Ti 2.02 1.47 -3.00", "Ti -0.64 -3.04 -3.06", "Ti -0.64 3.04 -3.06"]}, "reacted": {"shape": "planar", "distances_between_neighbours_ang": [2.72, 2.72, 2.72], "each_atom's_nearest_in_the_slab_ang": ["H 1.99, H 1.99, N 2.05, N 2.05, N 2.13", "H 1.99, H 1.99, N 2.05, N 2.05, N 2.13", "H 1.99, H 1.99, N 2.05, N 2.05, N 2.13"], "heights_over_the_clean_slab's_highest_atom_but_H_ang": [1.26, 1.26, 1.26], "slab_bonds_parted": {"H–N": 3}, "largest_move_of_a_slab_atom_but_H_ang": 0.18, "bader_charge_e": 4.84, "atoms'_Hirshfeld_moments_muB": [0.0, 0.0, 0.0], "moment_of_the_cell_muB": 0.0, "work_function_eV": 3.31, "distance_to_its_periodic_image_ang": 8.1, "atoms_from_its_middle_ang": ["Nb -1.57 0.00 0.00", "Nb 0.79 1.36 0.00", "Nb 0.79 -1.36 0.00"], "nearest_slab_atoms_ang": ["H 1.36 0.00 1.34", "H -0.68 1.17 1.34", "H -0.68 -1.17 1.34", "N -0.92 1.59 -1.12", "N 1.84 0.00 -1.12", "N -0.92 -1.59 -1.12", "N -3.39 0.00 -1.11", "N 1.69 -2.93 -1.11", "N 1.69 2.93 -1.11", "H -4.03 0.00 -0.31", "H 2.02 -3.49 -0.31", "H 2.02 3.49 -0.31", "Ti 0.00 0.00 -2.33", "Ti 2.62 -1.44 -2.31", "Ti -2.56 1.55 -2.31", "Ti 2.62 1.44 -2.31", "Ti -2.56 -1.55 -2.31", "Ti -0.06 -2.99 -2.31", "Ti -0.06 2.99 -2.31"]}}, "lone_adatom": {"binding_against_the_free_atom_eV": {"r²SCAN+rVV10": 4.4, "RPBE": 4.22, "PBEsol": 5.75}, "in_r²SCAN+rVV10": {"each_atom's_nearest_in_the_slab_ang": ["N 1.97, N 1.97, N 1.97"], "heights_over_the_clean_slab's_highest_atom_but_H_ang": [1.06], "largest_move_of_a_slab_atom_but_H_ang": 0.22, "bader_charge_e": 1.33, "atoms'_Hirshfeld_moments_muB": [0.0], "moment_of_the_cell_muB": 0.0, "work_function_eV": 2.72}}, "free_atom's_unpaired_electrons": {"r²SCAN+rVV10": 5.0, "RPBE": 5.0, "PBEsol": 5.0}, "bulk_metal_cohesive_energy_eV": {"r²SCAN+rVV10": 6.76, "RPBE": 6.39, "PBEsol": 7.7}, "clean_slab_in_r²SCAN+rVV10": {"work_function_eV": 2.51}, "other_runs": "Those of the lone adatom, the clean slab and the other references are in this pair's record of two atoms, and each smaller cluster's in its own.", "notes_on_the_results": {"doubts": ["With 1, 2 and 3 Nb a reacted structure lies lower in r²SCAN+rVV10, so the intact ones that the energies use are only metastable.", "The program questioned the state or energy of the free atom in PBEsol (fractionally_occupied_shell)."]}, "run_times": ["relaxations with a learned potential, and not DFT, 4 runs (123 atoms): 1 to 19 s each on one shared H100.", "search for a cluster's structures on the learned potential PET-MAD-S v1.6.0 (123 atoms): 649 s on 8 vCPUs (Intel Xeon).", "search for a cluster's structures on the learned potential PET-OMat-S v1.0.0 (123 atoms): 677 s on 8 vCPUs (AMD EPYC).", "r²SCAN+rVV10 points of a first look at a cluster, in the DFT code, 8 runs (123 atoms): 11 s each on one H100.", "r²SCAN+rVV10 points of a first look at a cluster (first steps chosen on PET-MAD-S v1.6.0, corrected to them), in the DFT code, 6 runs (123 atoms): 20 to 34 s each on one H100.", "r²SCAN+rVV10 points of a first look at a cluster (first steps chosen on PET-OMat-S v1.0.0, corrected to them), in the DFT code, 11 runs (123 atoms): 18 to 37 s each on one H100.", "r²SCAN+rVV10 points that relax a cluster (first steps chosen on PET-MAD-S v1.6.0, corrected to them), in the DFT code, 4 runs (123 atoms): 19 to 49 s each on one H100.", "r²SCAN+rVV10 points that relax a cluster (first steps chosen on PET-OMat-S v1.0.0, corrected to them), in the DFT code (123 atoms): 41 s on one H100.", "r²SCAN+rVV10 points that relax a cluster, with the search for lower states (first steps chosen on PET-MAD-S v1.6.0, corrected to them), in the DFT code, 3 runs (123 atoms): 60 to 119 s each on one H100.", "r²SCAN+rVV10 points that relax a cluster, with the search for lower states, in the DFT code (123 atoms): 136 s on one H100.", "search for a cluster's structures at the lone adatom's depth, on the learned potential PET-MAD-S v1.6.0, 3 runs (123 atoms): 121 to 165 s each on 16 vCPUs (AMD EPYC).", "search for a cluster's structures at the lone adatom's depth, on the learned potential PET-OMat-S v1.0.0, 3 runs (123 atoms): 81 to 125 s each on 16 vCPUs (AMD EPYC, Intel Xeon).", "RPBE points that relax a cluster, with the search for lower states (first steps chosen on PET-MAD-S v1.6.0, corrected to them), in the DFT code, 2 runs (123 atoms): 44 to 52 s each on one H100.", "PBEsol points that relax a cluster, with the search for lower states (first steps chosen on PET-MAD-S v1.6.0, corrected to them), in the DFT code, 2 runs (123 atoms): 39 to 42 s each on one H100.", "r²SCAN+rVV10 single points of a cluster lifted off its slab, with the search for lower states, in the DFT code, 2 runs (3 atoms): 26 to 30 s each on one H100."]}